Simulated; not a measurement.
{"material": "Pmn2₁ Ag₃PS₄(110) on Pmc2₁ AlGaN₂(010) [wurtzite (10-10)]", "family": "junctions of semiconductors and insulators", "design": {"substrate": "AlGaN2", "film": "Ag3PS4", "fit": 1}, "method": "One abrupt interface between two stoichiometric slabs in vacuum, at 0 K, with the film strained to the substrate. Indices are on the axes of each space group's standard setting. Each crystal was relaxed beforehand in r²SCAN+rVV10 in VASP. The learned potential PET-MAD ranked its faces and endings, and with D3 chose the arrangement, and but for magnetic metals and some other magnets set the film's thinning and inner displacements and each slab's far face, which DFT holds as they are. r²SCAN+rVV10 in our DFT code (PAW, 480 eV, dipole correction) relaxed up to 6 Å on each side of the interface, and the same atoms of each slab alone, for up to three pairs of endings. The values are those of the pair with the highest work of separation less the cost of its two cuts, which is the potential's less what the bare slabs gain in DFT. Band edges are those of the unstrained bulk crystals in HSE06, plus any spin–orbit shift from r²SCAN in VASP, lined up by the atoms' potentials in each slab's middle, and followed to the interface along any field there.", "check_against_measurements": {"summary": "The valence offsets were compared with published measurements on 103 pairs, whatever face was measured, and the conduction offsets on 40, many of them derived from measured gaps. They were 0.91 and 0.93 eV off (root mean square). Half of the valence offsets were within 0.38 eV, but 19 missed by over 1 eV, and the worst by 3.9 eV. Sorted afterwards, those with a face that is said to be made neutral by a partly filled plane, or with a warning of a field, did no better than predicting no change, and those with a gap of over 6 eV were about 1.2 eV off. The work and the dipole are unchecked. About a fifth of the library was added after this comparison: most of its magnets, ordered alloys and semimetals, every crystal of over 24 atoms, and those with Pr, Nd or a noble gas.", "properties": {"valence offset": {"bar": "missed, with a mean error in a change of 0.92 eV, against a bar of 0.35 and 1.76 for predicting no change", "least_change_taken_as_resolved": "0.95 eV"}, "conduction offset": {"bar": "missed, with a mean error in a change of 0.70 eV, against a bar of 0.35 and 1.42 for predicting no change", "least_change_taken_as_resolved": "0.95 eV"}}}, "warnings": ["Under this face, AlGaN₂'s ordered cell has planes with unlike shares of Ga and Al, where a random alloy's are alike. So its bare levels and the values belong to this ordering and ending, and needn't be the alloy's.", "AlGaN₂ is a small ordered cell, which stands for a crystal whose mixed atoms are usually disordered. Its gap and band edges may differ from a random one's by a few tenths of an eV.", "Nothing tests how far the two crystals would react in time, or whether this interface could be grown. Other faces, endings or oxygen contents can give very different values."], "substrate": {"formula": "AlGaN2", "space_group": "Pmc2_1", "lattice_lengths_A": [3.141, 5.435, 5.088], "face": "(010)", "cells_in_the_ending": 1, "outer_planes_before_relaxing": "GaN, AlN at 0.9 Å, AlN at 2.7 Å", "on_the_relaxed_bare_face": "each element's outermost atom lies at a depth of 0.0 Å for N, 0.2 Å for Ga and 0.8 Å for Al", "hse06_gap_eV": 4.39, "r2scan_rvv10_gap_without_spin_orbit_coupling_eV": 3.55, "spin_orbit_coupling_included": true, "bare_ionisation_energy_eV": 6.84, "bare_electron_affinity_eV": 2.45}, "film": {"formula": "Ag3PS4", "space_group": "Pmn2_1", "lattice_lengths_A": [7.557, 6.855, 6.489], "face": "(110)", "cells_in_the_ending": 1, "outer_planes_before_relaxing": "Ag, AgS₂ at 0.4 Å, Ag at 0.9 Å, S at 1.4 Å", "on_the_relaxed_bare_face": "each element's outermost atom lies at a depth of 0.0 Å for S, 0.6 Å for Ag and 1.5 Å for P", "note": "The lattice lengths are the unstrained crystal's, and the bare levels the strained film's.", "hse06_gap_eV": 2.3, "r2scan_rvv10_gap_without_spin_orbit_coupling_eV": 1.55, "spin_orbit_coupling_included": true, "bare_ionisation_energy_eV": 6.01, "bare_electron_affinity_eV": 3.71}, "fit": "1 cell of Ag₃PS₄(110) on 4 of AlGaN₂(010), with [001] along [100], in 63.9 Å² and 208 atoms; the film is strained by −0.3% and −3.2% in the plane and +1.8% along its normal", "values": {"valence_offset_eV": 1.0, "conduction_offset_eV": -1.09, "work_of_separation_J_per_m2": 1.03, "shortest_distance_across_A": 2.15, "interface_dipole_eV": 0.17, "alignment": "straddling (type I), with the lower conduction edge in Ag₃PS₄ and the higher valence edge in Ag₃PS₄"}, "standard_errors": {}, "definitions": {"valence_offset_eV": "The film's valence edge less the substrate's.", "conduction_offset_eV": "The film's conduction edge less the substrate's.", "work_of_separation_J_per_m2": "The energy to part the interface into two relaxed slabs, with the film still strained.", "shortest_distance_across_A": "The shortest distance between an atom of the substrate and one of the film.", "interface_dipole_eV": "How far joining raises the film's levels against the substrate's, from where a common vacuum level puts them."}, "search": ["the learned potential PET-MAD, with D3's dispersion, relaxed 32 placings, and has a work of separation of 1.03 J/m² for this one", "AlGaN₂ ends, before relaxing and in one cell of its face, in GaN, AlN at 0.9 Å, AlN at 2.7 Å", "Ag₃PS₄ ends, before relaxing and in one cell of its face, in Ag, AgS₂ at 0.4 Å, Ag at 0.9 Å, S at 1.4 Å", "AlGaN₂'s indices are on its ordered cell's axes, and its (010) is the (10-10) face of its parent wurtzite"], "other_endings": [], "bonding": "shortest distance across 2.15 Å (Ag–N, the film's atom first); contacts within 1.17 times their covalent radii and 0.7 Å of both atoms' shortest: Ag–N 4.7 per nm² at 2.15–2.23 Å, S–Ga 3.1 per nm² at 2.38–2.48 Å, Ag–Ga 3.1 per nm² at 2.65–2.81 Å", "structure": {"cell_A": [[6.283, 0.0, 0.0], [0.0, 10.175, 0.0], [0.0, 0.0, 60.48]], "symbols": "Ga N Al N N Al N Ga Ga N Al N N Al N Ga Ga N Al N N Al N Ga Ga N Al N N Al N Ga Ga N Al N N Al N Ga Ga N Al N N Al N Ga Ga N Al N N Al N Ga Ga N Al N N Al N Ga Ga N Al N N Al N Ga Ga N Al N N Al N Ga Ga N Al N N Al N Ga Ga N Al N N Al N Ga Ga N Al N N Al N Ga Ga N Al N N Al N Ga Ga N Al N N Al N Ga Ga N Al N N Al N Ga Ag S Ag S Ag S S P P S S Ag S Ag S Ag Ag S Ag S Ag S S P P S S Ag S Ag S Ag Ag S Ag S Ag S S P P S S Ag S Ag S Ag Ag S Ag S Ag S S P P S S Ag S Ag S Ag Ag S Ag S Ag S S P P S S Ag S Ag S Ag", "substrate_atoms": 128, "positions_from_the_learned_potential_A": [[6.28, 0.17, 7.3], [0.0, 1.96, 7.09], [1.57, 2.53, 7.85], [1.57, 4.42, 7.96], [1.57, 1.89, 9.7], [1.57, 0.01, 9.78], [6.28, 4.5, 10.6], [6.28, 2.53, 10.62], [0.0, 0.0, 12.46], [0.0, 1.96, 12.49], [1.57, 2.54, 13.36], [1.57, 4.43, 13.4], [1.57, 1.89, 15.13], [1.57, 0.0, 15.17], [0.0, 4.51, 16.04], [0.0, 2.55, 16.07], [0.0, 0.0, 17.9], [0.0, 1.96, 17.93], [1.57, 2.54, 18.8], [1.57, 4.43, 18.84], [1.57, 1.89, 20.56], [1.57, 0.0, 20.6], [0.0, 4.51, 21.47], [0.0, 2.55, 21.5], [6.28, 10.16, 23.34], [6.28, 1.95, 23.35], [1.55, 2.55, 24.21], [1.57, 4.43, 24.23], [1.53, 1.87, 26.02], [1.55, 10.14, 26.1], [0.0, 4.56, 26.77], [6.28, 2.65, 26.9], [6.28, 5.26, 7.3], [0.0, 7.05, 7.09], [1.57, 7.62, 7.85], [1.57, 9.51, 7.96], [1.57, 6.98, 9.7], [1.57, 5.1, 9.78], [6.28, 9.59, 10.6], [6.28, 7.62, 10.62], [0.0, 5.09, 12.46], [0.0, 7.05, 12.49], [1.57, 7.63, 13.36], [1.57, 9.52, 13.4], [1.57, 6.98, 15.13], [1.57, 5.09, 15.17], [0.0, 9.6, 16.04], [0.0, 7.63, 16.07], [0.0, 5.09, 17.9], [0.0, 7.05, 17.93], [1.57, 7.63, 18.8], [1.57, 9.52, 18.84], [1.57, 6.98, 20.56], [1.57, 5.09, 20.6], [0.0, 9.6, 21.47], [0.0, 7.63, 21.5], [6.28, 5.09, 23.32], [0.0, 7.05, 23.38], [1.59, 7.65, 24.22], [1.58, 9.54, 24.27], [1.61, 6.98, 26.01], [1.58, 5.09, 26.0], [0.0, 9.55, 26.86], [0.0, 7.73, 26.74], [3.14, 0.17, 7.3], [3.14, 1.96, 7.09], [4.71, 2.53, 7.85], [4.71, 4.42, 7.96], [4.71, 1.89, 9.7], [4.71, 0.01, 9.78], [3.14, 4.5, 10.6], [3.14, 2.53, 10.62], [3.14, 0.0, 12.46], [3.14, 1.96, 12.49], [4.71, 2.54, 13.36], [4.71, 4.43, 13.4], [4.71, 1.89, 15.13], [4.71, 0.0, 15.17], [3.14, 4.51, 16.04], [3.14, 2.55, 16.07], [3.14, 0.0, 17.9], [3.14, 1.96, 17.93], [4.71, 2.54, 18.8], [4.71, 4.43, 18.84], [4.71, 1.89, 20.56], [4.71, 0.0, 20.6], [3.14, 4.51, 21.47], [3.14, 2.55, 21.5], [3.14, 10.17, 23.33], [3.14, 1.96, 23.37], [4.73, 2.55, 24.2], [4.71, 4.44, 24.23], [4.75, 1.87, 26.0], [4.74, 10.14, 26.09], [3.14, 4.44, 26.77], [3.15, 2.58, 26.67], [3.14, 5.26, 7.3], [3.14, 7.05, 7.09], [4.71, 7.62, 7.85], [4.71, 9.51, 7.96], [4.71, 6.98, 9.7], [4.71, 5.1, 9.78], [3.14, 9.59, 10.6], [3.14, 7.62, 10.62], [3.14, 5.09, 12.46], [3.14, 7.05, 12.49], [4.71, 7.63, 13.36], [4.71, 9.52, 13.4], [4.71, 6.98, 15.13], [4.71, 5.09, 15.17], [3.14, 9.6, 16.04], [3.14, 7.63, 16.07], [3.14, 5.09, 17.9], [3.14, 7.05, 17.93], [4.71, 7.63, 18.8], [4.71, 9.52, 18.84], [4.71, 6.98, 20.56], [4.71, 5.09, 20.6], [3.14, 9.6, 21.47], [3.14, 7.63, 21.5], [3.14, 5.08, 23.31], [3.14, 7.04, 23.36], [4.7, 7.65, 24.22], [4.7, 9.53, 24.27], [4.68, 6.98, 26.02], [4.7, 5.09, 26.01], [3.15, 9.59, 26.91], [3.15, 7.7, 26.94], [0.97, 6.73, 52.76], [3.2, 7.59, 53.39], [3.75, 5.43, 52.35], [6.06, 4.57, 52.84], [1.02, 0.6, 51.57], [3.31, 0.51, 52.39], [5.92, 8.73, 51.92], [3.87, 8.79, 51.88], [0.37, 4.13, 50.94], [2.42, 4.05, 50.82], [5.92, 2.27, 50.49], [3.41, 1.73, 50.21], [3.21, 8.34, 49.94], [0.8, 7.64, 49.79], [5.86, 5.47, 49.58], [3.25, 5.89, 49.25], [0.28, 1.44, 48.24], [2.84, 1.88, 47.8], [3.91, 9.84, 47.85], [0.0, 9.13, 47.78], [0.75, 5.13, 47.43], [3.16, 5.05, 46.79], [5.79, 3.04, 46.45], [3.75, 3.11, 46.43], [0.61, 8.63, 45.88], [2.65, 8.7, 45.85], [0.03, 6.68, 45.51], [3.89, 6.62, 44.89], [3.14, 2.61, 44.52], [0.76, 1.89, 44.46], [5.98, 9.86, 44.51], [3.42, 0.12, 44.05], [0.28, 6.03, 43.08], [2.84, 6.47, 42.63], [3.91, 4.26, 42.68], [0.0, 3.54, 42.61], [0.75, 9.72, 42.26], [3.16, 9.65, 41.62], [5.79, 7.64, 41.29], [3.75, 7.7, 41.26], [0.61, 3.04, 40.71], [2.65, 3.11, 40.68], [0.03, 1.1, 40.34], [3.89, 1.03, 39.72], [3.14, 7.2, 39.36], [0.76, 6.49, 39.29], [5.98, 4.27, 39.34], [3.42, 4.72, 38.88], [0.28, 0.45, 37.91], [2.84, 0.89, 37.46], [3.91, 8.85, 37.51], [0.0, 8.14, 37.45], [0.75, 4.14, 37.09], [3.16, 4.06, 36.46], [5.79, 2.06, 36.12], [3.75, 2.12, 36.1], [0.61, 7.64, 35.54], [2.65, 7.71, 35.52], [0.03, 5.69, 35.18], [3.89, 5.63, 34.55], [3.14, 1.62, 34.19], [0.76, 0.9, 34.12], [5.98, 8.87, 34.18], [3.37, 9.33, 33.78], [0.17, 5.23, 32.64], [2.81, 5.68, 32.24], [3.91, 3.45, 32.43], [0.02, 2.66, 32.4], [0.91, 8.78, 32.06], [3.31, 8.94, 31.31], [5.72, 6.74, 30.72], [3.68, 7.0, 30.88], [0.5, 1.83, 30.57], [2.6, 2.1, 30.45], [6.22, 10.16, 30.2], [3.07, 0.4, 28.81], [2.72, 6.59, 29.1], [6.19, 5.58, 28.68], [5.82, 2.98, 29.19], [2.92, 3.99, 28.94]], "relaxed_positions_A": [[6.28, 0.17, 7.3], [0.0, 1.96, 7.09], [1.57, 2.53, 7.85], [1.57, 4.42, 7.96], [1.57, 1.89, 9.7], [1.57, 0.01, 9.78], [6.28, 4.5, 10.6], [6.28, 2.53, 10.62], [0.0, 0.0, 12.46], [0.0, 1.96, 12.49], [1.57, 2.54, 13.36], [1.57, 4.43, 13.4], [1.57, 1.89, 15.13], [1.57, 0.0, 15.17], [0.0, 4.51, 16.04], [0.0, 2.55, 16.07], [0.0, 0.0, 17.9], [0.0, 1.96, 17.93], [1.57, 2.54, 18.8], [1.57, 4.43, 18.84], [1.57, 1.89, 20.56], [1.57, 0.0, 20.6], [0.0, 4.51, 21.47], [0.0, 2.55, 21.5], [6.28, 10.16, 23.35], [6.28, 1.95, 23.35], [1.55, 2.54, 24.21], [1.57, 4.43, 24.23], [1.52, 1.86, 26.02], [1.54, 10.13, 26.11], [-0.0, 4.56, 26.76], [6.27, 2.64, 26.91], [6.28, 5.26, 7.3], [0.0, 7.05, 7.09], [1.57, 7.62, 7.85], [1.57, 9.51, 7.96], [1.57, 6.98, 9.7], [1.57, 5.1, 9.78], [6.28, 9.59, 10.6], [6.28, 7.62, 10.62], [0.0, 5.09, 12.46], [0.0, 7.05, 12.49], [1.57, 7.63, 13.36], [1.57, 9.52, 13.4], [1.57, 6.98, 15.13], [1.57, 5.09, 15.17], [0.0, 9.6, 16.04], [0.0, 7.63, 16.07], [0.0, 5.09, 17.9], [0.0, 7.05, 17.93], [1.57, 7.63, 18.8], [1.57, 9.52, 18.84], [1.57, 6.98, 20.56], [1.57, 5.09, 20.6], [0.0, 9.6, 21.47], [0.0, 7.63, 21.5], [6.28, 5.09, 23.32], [-0.0, 7.06, 23.37], [1.58, 7.65, 24.22], [1.58, 9.53, 24.27], [1.61, 6.97, 26.01], [1.58, 5.08, 26.0], [-0.0, 9.51, 26.86], [-0.0, 7.68, 26.78], [3.14, 0.17, 7.3], [3.14, 1.96, 7.09], [4.71, 2.53, 7.85], [4.71, 4.42, 7.96], [4.71, 1.89, 9.7], [4.71, 0.01, 9.78], [3.14, 4.5, 10.6], [3.14, 2.53, 10.62], [3.14, 0.0, 12.46], [3.14, 1.96, 12.49], [4.71, 2.54, 13.36], [4.71, 4.43, 13.4], [4.71, 1.89, 15.13], [4.71, 0.0, 15.17], [3.14, 4.51, 16.04], [3.14, 2.55, 16.07], [3.14, 0.0, 17.9], [3.14, 1.96, 17.93], [4.71, 2.54, 18.8], [4.71, 4.43, 18.84], [4.71, 1.89, 20.56], [4.71, 0.0, 20.6], [3.14, 4.51, 21.47], [3.14, 2.55, 21.5], [3.14, 10.18, 23.34], [3.14, 1.96, 23.37], [4.72, 2.54, 24.21], [4.71, 4.43, 24.23], [4.75, 1.86, 26.01], [4.74, 10.13, 26.1], [3.14, 4.41, 26.76], [3.14, 2.55, 26.71], [3.14, 5.26, 7.3], [3.14, 7.05, 7.09], [4.71, 7.62, 7.85], [4.71, 9.51, 7.96], [4.71, 6.98, 9.7], [4.71, 5.1, 9.78], [3.14, 9.59, 10.6], [3.14, 7.62, 10.62], [3.14, 5.09, 12.46], [3.14, 7.05, 12.49], [4.71, 7.63, 13.36], [4.71, 9.52, 13.4], [4.71, 6.98, 15.13], [4.71, 5.09, 15.17], [3.14, 9.6, 16.04], [3.14, 7.63, 16.07], [3.14, 5.09, 17.9], [3.14, 7.05, 17.93], [4.71, 7.63, 18.8], [4.71, 9.52, 18.84], [4.71, 6.98, 20.56], [4.71, 5.09, 20.6], [3.14, 9.6, 21.47], [3.14, 7.63, 21.5], [3.14, 5.08, 23.32], [3.14, 7.04, 23.36], [4.7, 7.65, 24.22], [4.7, 9.53, 24.27], [4.67, 6.97, 26.01], [4.69, 5.08, 26.01], [3.15, 9.58, 26.92], [3.14, 7.69, 26.94], [0.98, 6.76, 52.79], [3.2, 7.62, 53.42], [3.75, 5.46, 52.38], [6.07, 4.6, 52.87], [1.03, 0.63, 51.6], [3.31, 0.54, 52.42], [5.92, 8.76, 51.95], [3.87, 8.82, 51.91], [0.37, 4.16, 50.97], [2.42, 4.08, 50.85], [5.92, 2.3, 50.52], [3.41, 1.76, 50.24], [3.21, 8.37, 49.97], [0.8, 7.67, 49.82], [5.87, 5.5, 49.61], [3.25, 5.92, 49.27], [0.28, 1.47, 48.27], [2.84, 1.91, 47.83], [3.91, 9.87, 47.87], [0.0, 9.16, 47.81], [0.75, 5.16, 47.45], [3.16, 5.09, 46.82], [5.79, 3.08, 46.48], [3.75, 3.14, 46.46], [0.61, 8.66, 45.9], [2.65, 8.73, 45.88], [0.03, 6.71, 45.54], [3.89, 6.65, 44.92], [3.14, 2.64, 44.55], [0.77, 1.92, 44.48], [5.98, 9.89, 44.54], [3.42, 0.16, 44.08], [0.28, 6.06, 43.11], [2.84, 6.5, 42.66], [3.91, 4.29, 42.71], [0.0, 3.57, 42.64], [0.75, 9.75, 42.29], [3.16, 9.68, 41.65], [5.79, 7.67, 41.31], [3.75, 7.73, 41.29], [0.61, 3.07, 40.74], [2.65, 3.14, 40.71], [0.03, 1.13, 40.37], [3.89, 1.07, 39.75], [3.14, 7.24, 39.39], [0.77, 6.52, 39.32], [5.98, 4.3, 39.37], [3.42, 4.75, 38.91], [0.28, 0.48, 37.94], [2.84, 0.92, 37.49], [3.91, 8.88, 37.54], [0.0, 8.17, 37.48], [0.75, 4.17, 37.12], [3.16, 4.1, 36.49], [5.79, 2.09, 36.15], [3.75, 2.15, 36.13], [0.61, 7.67, 35.57], [2.65, 7.74, 35.55], [0.03, 5.72, 35.21], [3.89, 5.66, 34.58], [3.14, 1.65, 34.22], [0.77, 0.93, 34.15], [5.98, 8.9, 34.21], [3.38, 9.37, 33.79], [0.21, 5.27, 32.69], [2.83, 5.68, 32.26], [3.91, 3.43, 32.44], [0.03, 2.7, 32.43], [0.9, 8.74, 32.06], [3.3, 8.94, 31.33], [5.73, 6.75, 30.74], [3.68, 7.01, 30.91], [0.51, 1.85, 30.6], [2.61, 2.09, 30.5], [6.22, 10.18, 30.23], [3.1, 0.44, 28.8], [2.73, 6.57, 29.12], [6.23, 5.6, 28.67], [5.87, 3.04, 29.21], [2.98, 3.97, 28.94]], "largest_force_eV_per_A": 0.026}, "run_times": ["structure search with the learned potential PET-MAD and D3 (208 atoms): 559 s on 16 vCPUs (AMD EPYC).", "r²SCAN+rVV10 potentials and edges of a bulk crystal in our DFT code, 2 runs (8 to 16 atoms): 5 to 18 s each on 16 vCPUs (AMD EPYC, Intel Xeon).", "HSE06 band edges of a bulk crystal in our DFT code, 2 runs (8 to 16 atoms): 7 to 8 s each on 16 vCPUs (AMD EPYC).", "r²SCAN+rVV10 relaxation of a slab in our DFT code, 3 runs (80 to 208 atoms): 100 to 1,123 s each on 16 vCPUs (Intel Xeon).", "r²SCAN+rVV10 single point of a slab in our DFT code, 3 runs (80 to 208 atoms): 39 to 291 s each on 16 vCPUs (AMD EPYC, Intel Xeon)."]}